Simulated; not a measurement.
{"property": "segregation of a dopant, solute or vacancy to a planar fault", "host": "Mo", "host_structure": "bcc", "fault": "top of the slip by 1/2[1 1 -1] on (1 1 2)", "guest": "Re on a site of Mo", "series": ["Guests on sites of Mo at the top of the slip by 1/2[1 1 -1] on (1 1 2) in bcc Mo"], "definition": "A segregation energy is that of the cell with the guest at a site, less that with it at the reference, 11.0 Å from the fault's middle. A negative one means that the fault binds the guest. The crystal has slipped by 0.43 of the vector, where its energy is highest, so a negative one lowers the barrier to slip.", "method": "r²SCAN, with plane waves and PAW, in a fixed periodic cell of 102 sites, in which the faults lie 22 Å apart and the guest 8.9 Å from its images. The learned potential PET-MAD, which knows no charge, relaxed 15 starts, with the guest or its neighbours pushed off each site. r²SCAN relaxed every atom, from each ideal site, keeping each start's symmetry, with each atomic plane's centre held sideways. The plane waves faded out smoothly about a cutoff of 450 eV, with Gaussian smearing of 0.2 eV, and energies are taken to zero width. It was relaxed on 4×4×1 k-points, and its energy is on 7×7×2. The DFT code's search for lower electronic states ran on each final structure, on the coarser mesh, and included magnetic ones. PBEsol and RPBE repeated the main sites as single points on r²SCAN's structures, at 330 and 330 eV. The structures were scaled by 0.993 for PBEsol and 1.008 for RPBE, which brings the pure host to that functional's own volume. There is no spin–orbit coupling, and no vibration or temperature. Neighbours are listed out to 3.33 Å, or to 1.22 times the nearest one's distance if that is more.", "known_errors": "These segregation energies haven't been checked against measurements. Wider or longer cells, or denser k-meshes, moved the energies of ten substitutional solutes in nonmagnetic elemental metals by 0.005 eV (5%) on average, and at most by 0.02. Larger cells weren't tried in compounds. A search with three times the starts and no symmetry changed one of 13 cases drawn at random, none of them an interstitial, by over 0.01 eV. That was Ni in TiN, by 0.06, which can leave its site in several directions. A metal's expansion is an estimate, corrected by the finer mesh's stress and a guessed stiffness, and can differ by 0.05 Å from its relaxed structure's.", "segregation_energy_on_the_site_nearest_the_fault's_middle_eV": {"r2SCAN": -0.17, "PBEsol": -0.189, "RPBE": -0.182}, "agreement": "The methods agree on the sign. They span 0.019, or 11% of their mean size.", "sites": [{"height_ang": -0.75, "segregation_energy_eV": {"r2SCAN": -0.17, "PBEsol": -0.189, "RPBE": -0.182}, "r2SCAN": {"without_the_guest": {"neighbours_ang": "2 Mo at 2.701, 3 Mo at 2.724, 2 Mo at 2.729, 1 Mo at 2.857, 3 Mo at 3.147", "bader_charge_e": -0.03}, "neighbours_ang": "1 Mo at 2.659, 3 Mo at 2.676, 1 Mo at 2.688, 2 Mo at 2.708, 1 Mo at 2.868, 1 Mo at 3.112, 2 Mo at 3.122", "move_off_the_site_ang": 0.05, "bader_charge_e": -0.78, "segregation_on_the_coarser_mesh_eV": -0.19}}, {"height_ang": -2.03, "segregation_energy_eV": {"r2SCAN": -0.1, "PBEsol": -0.112, "RPBE": -0.105}, "r2SCAN": {"without_the_guest": {"neighbours_ang": "1 Mo at 2.715, 4 Mo at 2.727, 2 Mo at 2.730, 1 Mo at 2.857, 1 Mo at 3.139, 4 Mo at 3.150", "bader_charge_e": 0.02}, "neighbours_ang": "1 Mo at 2.685, 1 Mo at 2.707, 2 Mo at 2.720, 2 Mo at 2.726, 1 Mo at 2.734, 1 Mo at 2.843, 1 Mo at 3.122, 2 Mo at 3.131, 2 Mo at 3.146", "move_off_the_site_ang": 0.03, "bader_charge_e": -0.77, "segregation_on_the_coarser_mesh_eV": -0.109}}, {"height_ang": -3.32, "segregation_energy_eV": {"r2SCAN": -0.049}, "r2SCAN": {"without_the_guest": {"neighbours_ang": "1 Mo at 2.715, 3 Mo at 2.722, 4 Mo at 2.730, 1 Mo at 3.139, 3 Mo at 3.145, 2 Mo at 3.152", "bader_charge_e": 0.01}, "neighbours_ang": "3 Mo at 2.715, 3 Mo at 2.723, 2 Mo at 2.727, 1 Mo at 3.126, 3 Mo at 3.136, 2 Mo at 3.140", "move_off_the_site_ang": 0.0, "bader_charge_e": -0.8, "segregation_on_the_coarser_mesh_eV": -0.054}}, {"height_ang": -9.74, "segregation_energy_eV": {"r2SCAN": 0.005}, "r2SCAN": {"without_the_guest": {"neighbours_ang": "7 Mo at 2.728, 1 Mo at 2.732, 5 Mo at 3.150, 1 Mo at 3.154", "bader_charge_e": 0.0}, "neighbours_ang": "8 Mo at 2.724, 6 Mo at 3.142", "move_off_the_site_ang": 0.0, "bader_charge_e": -0.83, "segregation_on_the_coarser_mesh_eV": 0.002}}, {"height_ang": -11.03, "role": "the reference", "stands_at_eV": 0.0, "r2SCAN": {"without_the_guest": {"neighbours_ang": "8 Mo at 2.729, 6 Mo at 3.150", "bader_charge_e": 0.0}, "neighbours_ang": "8 Mo at 2.724, 6 Mo at 3.141", "move_off_the_site_ang": 0.0, "bader_charge_e": -0.83}}], "relaxation_volume_at_the_reference_from_the_cell's_pressure_r2SCAN_ang3": -0.9, "clean_fault_r2SCAN": {"energy_mJ_per_m2": 1591, "expansion_along_the_normal_ang": 0.18, "volume_for_each_site_ang3": 15.77}, "perfect_crystal_r2SCAN": {"space_group": "Im-3m (229)", "unstrained_cell_to_which_the_indices_refer": {"a_ang": 3.151, "b_ang": 3.151, "c_ang": 3.151, "alpha": 90.0, "beta": 90.0, "gamma": 90.0}, "bulk_modulus_at_fixed_shape_and_sites_GPa": 272}, "structures_r2SCAN": {"about": "The atoms are those nearest the guest, in Å from it, with z along the fault's normal.", "cell_ang": [[0.0, -8.912, 0.0], [8.186, 4.456, 0.0], [0.646, -2.228, 22.051]], "at_a_height_of_-0.75_ang": ["Re 0.000 0.000 0.000", "Mo 2.659 -0.002 0.064", "Mo 0.895 0.000 -2.521", "Mo -0.284 2.177 1.531", "Mo -0.284 -2.179 1.530", "Mo -2.687 -0.002 0.067", "Mo -0.919 2.230 -1.229", "Mo -0.917 -2.231 -1.230", "Mo 0.641 -0.001 2.796", "Mo -1.830 -0.001 -2.517", "Mo 1.806 2.231 -1.226", "Mo 1.806 -2.232 -1.226", "Mo -2.109 0.000 2.854", "Mo 2.467 -2.245 1.560", "Mo 2.470 2.243 1.559", "Mo -3.009 -2.223 1.556", "Mo -3.009 2.223 1.553", "Mo -0.011 2.229 -3.787", "Mo -0.011 -2.230 -3.787", "Mo 3.364 0.000 2.830", "Mo 3.621 -0.001 -2.512", "Mo -3.650 -2.235 -1.221", "Mo -3.651 2.234 -1.222", "Mo -0.012 -4.457 0.069", "Mo -1.182 2.223 4.112", "Mo -1.181 -2.224 4.112", "Mo 1.541 2.226 4.112", "Mo 1.540 -2.227 4.113"], "at_the_reference": ["Re 0.000 0.000 0.000", "Mo 0.907 -2.225 1.284", "Mo 0.910 0.000 -2.568", "Mo -0.910 0.000 2.568", "Mo -0.907 2.225 -1.284", "Mo 0.907 2.225 1.284", "Mo -0.907 -2.225 -1.284", "Mo 2.725 0.000 0.000", "Mo -2.725 0.000 0.000", "Mo 1.814 0.000 2.563", "Mo -1.814 0.000 -2.563", "Mo 1.815 -2.222 -1.281", "Mo -1.815 2.222 1.281", "Mo 1.815 2.222 -1.281", "Mo -1.815 -2.222 1.281", "Mo 0.000 -2.227 -3.858", "Mo 3.637 -2.228 1.283", "Mo -3.638 0.000 2.570", "Mo 3.638 0.000 -2.570", "Mo -3.637 2.228 -1.283", "Mo 0.000 2.227 3.858", "Mo 0.000 2.227 -3.858", "Mo 3.637 2.228 1.283", "Mo -3.637 -2.228 -1.283", "Mo 0.000 -2.227 3.858", "Mo 0.000 -4.456 0.000"]}, "run_times": ["r²SCAN relaxation of the perfect crystal, in the DFT code (1 atoms): 13 s on 8 vCPUs (AMD EPYC).", "r²SCAN single points of the perfect crystal, in the DFT code, in which at least one calculation stopped for want of memory (17 atoms): 650 s on 8 vCPUs (AMD EPYC).", "r²SCAN relaxations and single points along a slip, in the DFT code, 2 runs (17 atoms): 301 to 2,166 s each on 16 vCPUs (AMD EPYC).", "a search of a guest's sites and forms on the learned potential PET-MAD (102 atoms): 26 s on 16 vCPUs (Intel Xeon).", "r²SCAN runs of the wide cell without a guest, in the DFT code, 2 runs (102 atoms): 93 to 820 s each on 16 vCPUs (AMD EPYC).", "r²SCAN relaxation and single point of a guest at one site, in the DFT code, 5 runs (102 atoms): 1,421 to 3,635 s each on 16 vCPUs (AMD EPYC, AMD EPYC 9755, Intel Xeon).", "PBEsol search for the perfect crystal's volume, in the DFT code (1 atoms): 5 s on 8 vCPUs (AMD EPYC).", "PBEsol single points on r²SCAN's structures, in the DFT code, 3 runs (102 atoms): 458 to 748 s each on 16 vCPUs (AMD EPYC, Intel Xeon 6975P-C).", "RPBE search for the perfect crystal's volume, in the DFT code (1 atoms): 6 s on 8 vCPUs (AMD EPYC).", "RPBE single points on r²SCAN's structures, in the DFT code, 3 runs (102 atoms): 473 to 1,129 s each on 16 vCPUs (AMD EPYC, AMD EPYC 9755)."]}